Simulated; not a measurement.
{"series": "Two layers of MoSe₂, parallel", "what_changes": "the vertical field", "about": "These values are gathered from the members' own records, and the series may have further members that aren't given here. A pair of members is compared in the methods that have both. The methods disagree on it if two put it in opposite orders, each by more than any stated margin, and it's otherwise too close to tell if one is within that margin. Signs are counted likewise. A percentage is null where the mean size is within the margin. Agreement between methods doesn't show that they're right.", "quantities": [{"quantity": "the gap in the first hollow (AbA BcB), in eV", "methods_and_checks": ["Plane-wave PAW DFT in VASP, for free-standing layers with static nuclei, each in its method's own structure. Any values in HSE06 or the RPA are instead single points on the r²SCAN+rVV10 structures. Each layer's type of structure is assumed, and it may never have been made in that form. A stacking's letters are its planes' sites from the bottom, with capitals for the anions and a space between layers. A step is the electrostatic potential in the vacuum above less that below. The response to a field wasn't checked against measurements. The atoms are held."], "members": [{"member": "−2 V/nm", "r²SCAN+rVV10": 1.291, "LDA": 1.115, "HSE06": 1.682}, {"member": "−1 V/nm", "r²SCAN+rVV10": 1.346, "LDA": 1.116}, {"member": "−0.4 V/nm", "r²SCAN+rVV10": 1.373, "LDA": 1.114}, {"member": "0 V/nm", "r²SCAN+rVV10": 1.352, "LDA": 1.111, "HSE06": 1.753}, {"member": "+0.4 V/nm", "r²SCAN+rVV10": 1.331, "LDA": 1.106}, {"member": "+1 V/nm", "r²SCAN+rVV10": 1.297, "LDA": 1.098}, {"member": "+2 V/nm", "r²SCAN+rVV10": 1.236, "LDA": 1.079, "HSE06": 1.631}], "agreement": {"margin": 0.003, "all methods": {"on_each_member's_sign": {"agree": 7, "disagree": 0}, "on_each_pair's_order": {"agree": 13, "disagree": 4, "too_close_to_tell": 4}}, "LDA against r²SCAN+rVV10": {"on_each_member's_sign": {"agree": 7, "disagree": 0}, "on_each_pair's_order": {"agree": 13, "disagree": 4, "too_close_to_tell": 4}, "mean_difference": -0.212, "mean_absolute_difference_as_percent_of_the_mean_size": 16.1, "mean_absolute_difference_in_changes_between_members_as_percent_of_their_mean_size": 80.2}, "HSE06 against r²SCAN+rVV10": {"on_each_member's_sign": {"agree": 3, "disagree": 0}, "on_each_pair's_order": {"agree": 3, "disagree": 0}, "mean_difference": 0.396, "mean_absolute_difference_as_percent_of_the_mean_size": 30.6, "mean_absolute_difference_in_changes_between_members_as_percent_of_their_mean_size": 8.6}}}, {"quantity": "the energy of the bridge over the first hollow (AbA BcB), in meV per cell"}]}